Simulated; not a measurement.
{"material": "Fm-3m RbCl(100) on Fm-3m HfO₂(110)", "family": "junctions of semiconductors and insulators", "design": {"substrate": "HfO2 Fm-3m", "film": "RbCl", "fit": 1}, "method": "One abrupt interface between two stoichiometric slabs in vacuum, at 0 K, with the film strained to the substrate. Indices are on the axes of each space group's standard setting. Each crystal was relaxed beforehand in r²SCAN+rVV10 in VASP. The learned potential PET-MAD ranked its faces and endings, and with D3 chose the arrangement, and but for magnetic metals and some other magnets set the film's thinning and inner displacements and each slab's far face, which DFT holds as they are. r²SCAN+rVV10 in our DFT code (PAW, 480 eV, dipole correction) relaxed up to 6 Å on each side of the interface, and the same atoms of each slab alone, for up to three pairs of endings. The values are those of the pair with the highest work of separation less the cost of its two cuts, which is the potential's less what the bare slabs gain in DFT. Band edges are those of the unstrained bulk crystals in HSE06, plus any spin–orbit shift from r²SCAN in VASP, lined up by the atoms' potentials in each slab's middle, and followed to the interface along any field there.", "check_against_measurements": {"summary": "The valence offsets were compared with published measurements on 103 pairs, whatever face was measured, and the conduction offsets on 40, many of them derived from measured gaps. They were 0.91 and 0.93 eV off (root mean square). Half of the valence offsets were within 0.38 eV, but 19 missed by over 1 eV, and the worst by 3.9 eV. Sorted afterwards, those with a face that is said to be made neutral by a partly filled plane, or with a warning of a field, did no better than predicting no change, and those with a gap of over 6 eV were about 1.2 eV off. The work and the dipole are unchecked. About a fifth of the library was added after this comparison: most of its magnets, ordered alloys and semimetals, every crystal of over 24 atoms, and those with Pr, Nd or a noble gas.", "properties": {"valence offset": {"bar": "missed, with a mean error in a change of 0.92 eV, against a bar of 0.35 and 1.76 for predicting no change", "least_change_taken_as_resolved": "0.95 eV"}, "conduction offset": {"bar": "missed, with a mean error in a change of 0.70 eV, against a bar of 0.35 and 1.42 for predicting no change", "least_change_taken_as_resolved": "0.95 eV"}}}, "known_limit": "Our DFT code often warns that a k-mesh, which is shifted off Γ, lacks the crystal's symmetry. For 107 bulk crystals with that warning, the HSE06 gaps were within 0.1 eV of VASP's. Its effect on the slabs is untested.", "warnings": ["Nothing tests how far the two crystals would react in time, or whether this interface could be grown. Other faces, endings or oxygen contents can give very different values."], "substrate": {"formula": "HfO2", "space_group": "Fm-3m", "lattice_lengths_A": [5.038, 5.038, 5.038], "face": "(110)", "cells_in_the_ending": 1, "outer_planes_before_relaxing": "HfO₂, HfO₂ at 1.8 Å", "on_the_relaxed_bare_face": "each element's outermost atom lies at a depth of 0.0 Å for O and 0.3 Å for Hf", "hse06_gap_eV": 5.43, "r2scan_rvv10_gap_without_spin_orbit_coupling_eV": 4.29, "spin_orbit_coupling_included": true, "bare_ionisation_energy_eV": 6.61, "bare_electron_affinity_eV": 1.18}, "film": {"formula": "RbCl", "space_group": "Fm-3m", "lattice_lengths_A": [6.553, 6.553, 6.553], "face": "(100)", "cells_in_the_ending": 1, "outer_planes_before_relaxing": "RbCl, RbCl at 3.3 Å", "on_the_relaxed_bare_face": "each element's outermost atom lies at a depth of 0.0 Å for Cl and 0.0 Å for Rb", "note": "The lattice lengths are the unstrained crystal's, and the bare levels the strained film's.", "hse06_gap_eV": 6.29, "r2scan_rvv10_gap_without_spin_orbit_coupling_eV": 5.52, "spin_orbit_coupling_included": true, "bare_ionisation_energy_eV": 6.96, "bare_electron_affinity_eV": 0.67}, "fit": "5 cells of RbCl(100) on 6 of HfO₂(110), with [031] along [001], in 107.7 Å² and 258 atoms; the film is strained by +3.1% and −2.8% in the plane and +0.2% along its normal", "values": {"valence_offset_eV": -1.41, "conduction_offset_eV": -0.55, "work_of_separation_J_per_m2": 0.52, "shortest_distance_across_A": 2.66, "interface_dipole_eV": -1.06, "alignment": "staggered (type II), with the lower conduction edge in RbCl and the higher valence edge in HfO₂"}, "standard_errors": {}, "definitions": {"valence_offset_eV": "The film's valence edge less the substrate's.", "conduction_offset_eV": "The film's conduction edge less the substrate's.", "work_of_separation_J_per_m2": "The energy to part the interface into two relaxed slabs, with the film still strained.", "shortest_distance_across_A": "The shortest distance between an atom of the substrate and one of the film.", "interface_dipole_eV": "How far joining raises the film's levels against the substrate's, from where a common vacuum level puts them."}, "search": ["the learned potential PET-MAD, with D3's dispersion, relaxed 32 placings, and has a work of separation of 0.56 J/m² for this one", "HfO₂ ends, before relaxing and in one cell of its face, in HfO₂, HfO₂ at 1.8 Å", "RbCl ends, before relaxing and in one cell of its face, in RbCl, RbCl at 3.3 Å"], "other_endings": [], "bonding": "shortest distance across 2.66 Å (Cl–Hf, the film's atom first); contacts within 1.17 times their covalent radii and 0.7 Å of both atoms' shortest: Cl–Hf 3.7 per nm² at 2.66–2.83 Å, Rb–O 9.3 per nm² at 2.71–3.25 Å, Rb–Hf 1.9 per nm² at 3.36–3.38 Å", "structure": {"cell_A": [[0.0, 10.076, 0.0], [-10.687, 0.0, 0.0], [0.0, 0.0, 50.4]], "symbols": "Hf O O Hf O O Hf O O Hf O O Hf O O Hf O O Hf O O Hf O O Hf O O Hf O O Hf O O Hf O O Hf O O Hf O O Hf O O Hf O O Hf O O Hf O O Hf O O Hf O O Hf O O Hf O O Hf O O Hf O O Hf O O Hf O O Hf O O Hf O O Hf O O Hf O O Hf O O Hf O O Hf O O Hf O O Hf O O Hf O O Hf O O Hf O O Hf O O Hf O O Hf O O Hf O O Hf O O Hf O O Hf O O Hf O O Hf O O Hf O O Hf O O Hf O O Hf O O Hf O O Hf O O Hf O O Hf O O Hf O O Hf O O Hf O O Hf O O Hf O O Hf O O Hf O O Hf O O Hf O O Hf O O Hf O O Rb Cl Rb Cl Rb Cl Rb Cl Rb Cl Rb Cl Rb Cl Rb Cl Rb Cl Rb Cl Rb Cl Rb Cl Rb Cl Rb Cl Rb Cl Rb Cl Rb Cl Rb Cl Rb Cl Rb Cl Rb Cl Rb Cl Rb Cl Rb Cl Rb Cl Rb Cl Rb Cl Rb Cl Rb Cl Rb Cl", "substrate_atoms": 198, "positions_from_the_learned_potential_A": [[-3.56, 10.07, 6.95], [-5.34, 1.21, 6.69], [-5.34, 3.82, 6.69], [-5.34, 2.52, 8.35], [-3.56, 3.76, 8.52], [-7.12, 1.26, 8.52], [-7.13, 0.0, 10.37], [-5.34, 1.26, 10.3], [-5.34, 3.78, 10.3], [-5.34, 2.52, 12.08], [-7.12, 3.78, 12.08], [-3.56, 1.26, 12.08], [-7.12, 0.0, 13.86], [-5.34, 1.26, 13.86], [-5.34, 3.78, 13.86], [-5.34, 2.52, 15.65], [-7.12, 3.78, 15.65], [-7.12, 1.26, 15.65], [-7.12, 0.0, 17.43], [-5.34, 1.26, 17.43], [-5.34, 3.78, 17.43], [-5.34, 2.52, 19.21], [-7.12, 3.78, 19.21], [-7.12, 1.26, 19.21], [-7.12, 0.08, 20.95], [-5.52, 1.55, 21.08], [-5.31, 4.05, 21.01], [-5.4, 2.39, 23.0], [-7.21, 3.54, 22.72], [-7.24, 1.03, 23.05], [-6.9, 9.82, 24.55], [-5.2, 1.1, 24.6], [-5.53, 3.69, 24.68], [-3.56, 5.03, 6.95], [-5.34, 6.25, 6.69], [-5.34, 8.86, 6.69], [-5.34, 7.55, 8.35], [-3.56, 8.8, 8.52], [-7.12, 6.3, 8.52], [-7.13, 5.04, 10.37], [-5.34, 6.3, 10.3], [-5.34, 8.82, 10.3], [-5.34, 7.56, 12.08], [-7.12, 8.82, 12.08], [-3.56, 6.3, 12.08], [-7.12, 5.04, 13.86], [-5.34, 6.3, 13.86], [-5.34, 8.82, 13.86], [-5.34, 7.56, 15.65], [-7.12, 8.82, 15.65], [-7.12, 6.3, 15.65], [-7.12, 5.04, 17.43], [-5.34, 6.3, 17.43], [-5.34, 8.82, 17.43], [-5.34, 7.56, 19.21], [-7.12, 8.82, 19.21], [-7.12, 6.3, 19.21], [-7.15, 5.03, 20.91], [-5.23, 6.58, 21.04], [-5.35, 9.13, 20.89], [-5.28, 7.34, 23.0], [-6.98, 8.57, 22.89], [-7.08, 6.12, 22.68], [-7.15, 4.91, 24.24], [-5.35, 6.1, 24.6], [-5.19, 8.71, 24.74], [-10.69, 10.07, 6.95], [-1.78, 1.21, 6.69], [-1.78, 3.82, 6.69], [-1.78, 2.52, 8.35], [-10.69, 3.76, 8.52], [-3.56, 1.26, 8.52], [-3.56, 0.0, 10.37], [-1.78, 1.26, 10.3], [-1.78, 3.78, 10.3], [-1.78, 2.52, 12.08], [-3.56, 3.78, 12.08], [-0.0, 1.26, 12.08], [-3.56, 0.0, 13.86], [-1.78, 1.26, 13.86], [-1.78, 3.78, 13.86], [-1.78, 2.52, 15.65], [-3.56, 3.78, 15.65], [-3.56, 1.26, 15.65], [-3.56, 0.0, 17.43], [-1.78, 1.26, 17.43], [-1.78, 3.78, 17.43], [-1.78, 2.52, 19.21], [-3.56, 3.78, 19.21], [-3.56, 1.26, 19.21], [-3.52, 10.06, 20.89], [-1.73, 1.5, 21.0], [-1.8, 4.0, 21.11], [-1.75, 2.42, 22.94], [-3.61, 3.46, 23.0], [-3.56, 1.06, 22.65], [-3.52, 9.92, 24.22], [-1.89, 1.11, 24.61], [-1.66, 3.71, 24.61], [-10.69, 5.03, 6.95], [-1.78, 6.25, 6.69], [-1.78, 8.86, 6.69], [-1.78, 7.55, 8.35], [-10.69, 8.8, 8.52], [-3.56, 6.3, 8.52], [-3.56, 5.04, 10.37], [-1.78, 6.3, 10.3], [-1.78, 8.82, 10.3], [-1.78, 7.56, 12.08], [-3.56, 8.82, 12.08], [-0.0, 6.3, 12.08], [-3.56, 5.04, 13.86], [-1.78, 6.3, 13.86], [-1.78, 8.82, 13.86], [-1.78, 7.56, 15.65], [-3.56, 8.82, 15.65], [-3.56, 6.3, 15.65], [-3.56, 5.04, 17.43], [-1.78, 6.3, 17.43], [-1.78, 8.82, 17.43], [-1.78, 7.56, 19.21], [-3.56, 8.82, 19.21], [-3.56, 6.3, 19.21], [-3.55, 5.12, 20.92], [-1.8, 6.54, 21.04], [-1.75, 9.07, 20.91], [-1.78, 7.32, 23.1], [-3.55, 8.54, 22.69], [-3.52, 5.99, 22.88], [-3.58, 4.76, 24.53], [-1.8, 6.11, 24.74], [-1.94, 8.7, 24.7], [-7.12, 10.07, 6.95], [-8.91, 1.21, 6.69], [-8.91, 3.82, 6.69], [-8.9, 2.52, 8.35], [-7.12, 3.76, 8.52], [-10.69, 1.26, 8.52], [-0.0, 0.0, 10.37], [-8.91, 1.26, 10.3], [-8.91, 3.78, 10.3], [-8.91, 2.52, 12.08], [0.0, 3.78, 12.08], [-7.12, 1.26, 12.08], [0.0, 0.0, 13.86], [-8.91, 1.26, 13.86], [-8.91, 3.78, 13.86], [-8.91, 2.52, 15.65], [0.0, 3.78, 15.65], [0.0, 1.26, 15.65], [0.0, 0.0, 17.43], [-8.91, 1.26, 17.43], [-8.91, 3.78, 17.43], [-8.91, 2.52, 19.21], [0.0, 3.78, 19.21], [0.0, 1.26, 19.21], [-10.68, 0.07, 20.92], [-8.89, 1.53, 21.08], [-8.92, 4.08, 20.81], [-9.0, 2.28, 23.2], [-10.59, 3.54, 22.82], [-0.06, 0.97, 22.8], [-0.09, 9.9, 24.52], [-9.53, 1.36, 24.89], [-8.82, 3.79, 24.73], [-7.12, 5.03, 6.95], [-8.91, 6.25, 6.69], [-8.91, 8.86, 6.69], [-8.9, 7.55, 8.35], [-7.12, 8.8, 8.52], [-10.69, 6.3, 8.52], [-0.0, 5.04, 10.37], [-8.91, 6.3, 10.3], [-8.91, 8.82, 10.3], [-8.91, 7.56, 12.08], [0.0, 8.82, 12.08], [-7.12, 6.3, 12.08], [0.0, 5.04, 13.86], [-8.91, 6.3, 13.86], [-8.91, 8.82, 13.86], [-8.91, 7.56, 15.65], [0.0, 8.82, 15.65], [0.0, 6.3, 15.65], [0.0, 5.04, 17.43], [-8.91, 6.3, 17.43], [-8.91, 8.82, 17.43], [-8.91, 7.56, 19.21], [0.0, 8.82, 19.21], [0.0, 6.3, 19.21], [-10.68, 5.08, 20.95], [-8.96, 6.57, 21.05], [-8.9, 9.06, 21.11], [-8.87, 7.55, 22.94], [-0.04, 8.52, 22.96], [-0.03, 6.05, 22.85], [-10.63, 4.9, 24.47], [-8.8, 6.28, 24.57], [-8.81, 8.98, 24.62], [-5.58, 7.22, 43.7], [-8.79, 8.23, 43.71], [-8.78, 8.24, 40.45], [-5.58, 7.23, 40.46], [-5.58, 7.22, 37.16], [-8.79, 8.23, 37.16], [-8.79, 8.23, 33.88], [-5.58, 7.22, 33.88], [-5.59, 7.18, 30.76], [-8.77, 8.15, 30.61], [-8.51, 7.69, 27.15], [-5.53, 7.0, 27.75], [-1.31, 9.24, 43.7], [-4.51, 0.17, 43.71], [-4.5, 0.17, 40.45], [-1.31, 9.25, 40.46], [-1.31, 9.24, 37.16], [-4.51, 0.17, 37.16], [-4.51, 0.17, 33.88], [-1.31, 9.24, 33.88], [-1.16, 9.28, 30.61], [-4.44, 0.25, 30.59], [-4.29, 9.95, 27.52], [-0.43, 9.44, 27.26], [-3.44, 3.19, 43.7], [-6.65, 4.2, 43.71], [-6.64, 4.21, 40.45], [-3.44, 3.2, 40.46], [-3.45, 3.19, 37.16], [-6.65, 4.2, 37.16], [-6.65, 4.2, 33.88], [-3.45, 3.19, 33.88], [-3.44, 3.35, 30.53], [-6.73, 4.09, 30.59], [-6.67, 3.76, 27.4], [-3.53, 3.92, 27.11], [-9.86, 5.21, 43.7], [-2.38, 6.22, 43.71], [-2.37, 6.22, 40.45], [-9.85, 5.22, 40.46], [-9.86, 5.21, 37.16], [-2.38, 6.22, 37.16], [-2.38, 6.22, 33.88], [-9.86, 5.21, 33.88], [-9.91, 5.2, 30.57], [-2.34, 6.34, 30.62], [-2.34, 6.91, 27.29], [-10.35, 5.19, 27.18], [-7.72, 1.18, 43.7], [-0.24, 2.19, 43.71], [-0.23, 2.19, 40.45], [-7.72, 1.18, 40.46], [-7.72, 1.18, 37.16], [-0.24, 2.19, 37.16], [-0.24, 2.19, 33.88], [-7.72, 1.18, 33.88], [-7.79, 1.06, 30.51], [-0.29, 2.23, 30.48], [-0.68, 2.36, 26.98], [-7.23, 0.54, 27.05]], "relaxed_positions_A": [[-3.56, 10.07, 6.95], [-5.34, 1.21, 6.69], [-5.34, 3.82, 6.69], [-5.34, 2.52, 8.35], [-3.56, 3.76, 8.52], [-7.12, 1.26, 8.52], [-7.13, 0.0, 10.37], [-5.34, 1.26, 10.3], [-5.34, 3.78, 10.3], [-5.34, 2.52, 12.08], [-7.12, 3.78, 12.08], [-3.56, 1.26, 12.08], [-7.12, 0.0, 13.86], [-5.34, 1.26, 13.86], [-5.34, 3.78, 13.86], [-5.34, 2.52, 15.65], [-7.12, 3.78, 15.65], [-7.12, 1.26, 15.65], [-7.12, 0.0, 17.43], [-5.34, 1.26, 17.43], [-5.34, 3.78, 17.43], [-5.34, 2.52, 19.21], [-7.12, 3.78, 19.21], [-7.12, 1.26, 19.21], [-7.12, 0.08, 20.96], [-5.52, 1.56, 21.08], [-5.32, 4.06, 21.0], [-5.4, 2.39, 23.01], [-7.21, 3.55, 22.71], [-7.24, 1.03, 23.04], [-6.91, 9.83, 24.54], [-5.2, 1.09, 24.61], [-5.52, 3.68, 24.68], [-3.56, 5.03, 6.95], [-5.34, 6.25, 6.69], [-5.34, 8.86, 6.69], [-5.34, 7.55, 8.35], [-3.56, 8.8, 8.52], [-7.12, 6.3, 8.52], [-7.13, 5.04, 10.37], [-5.34, 6.3, 10.3], [-5.34, 8.82, 10.3], [-5.34, 7.56, 12.08], [-7.12, 8.82, 12.08], [-3.56, 6.3, 12.08], [-7.12, 5.04, 13.86], [-5.34, 6.3, 13.86], [-5.34, 8.82, 13.86], [-5.34, 7.56, 15.65], [-7.12, 8.82, 15.65], [-7.12, 6.3, 15.65], [-7.12, 5.04, 17.43], [-5.34, 6.3, 17.43], [-5.34, 8.82, 17.43], [-5.34, 7.56, 19.21], [-7.12, 8.82, 19.21], [-7.12, 6.3, 19.21], [-7.15, 5.03, 20.91], [-5.23, 6.59, 21.04], [-5.35, 9.14, 20.88], [-5.28, 7.34, 23.01], [-6.98, 8.59, 22.88], [-7.08, 6.13, 22.69], [-7.15, 4.91, 24.24], [-5.35, 6.09, 24.6], [-5.2, 8.71, 24.73], [-10.69, 10.07, 6.95], [-1.78, 1.21, 6.69], [-1.78, 3.82, 6.69], [-1.78, 2.52, 8.35], [-10.69, 3.76, 8.52], [-3.56, 1.26, 8.52], [-3.56, 0.0, 10.37], [-1.78, 1.26, 10.3], [-1.78, 3.78, 10.3], [-1.78, 2.52, 12.08], [-3.56, 3.78, 12.08], [0.0, 1.26, 12.08], [-3.56, 0.0, 13.86], [-1.78, 1.26, 13.86], [-1.78, 3.78, 13.86], [-1.78, 2.52, 15.65], [-3.56, 3.78, 15.65], [-3.56, 1.26, 15.65], [-3.56, 0.0, 17.43], [-1.78, 1.26, 17.43], [-1.78, 3.78, 17.43], [-1.78, 2.52, 19.21], [-3.56, 3.78, 19.21], [-3.56, 1.26, 19.21], [-3.52, 10.06, 20.89], [-1.73, 1.5, 21.0], [-1.8, 4.0, 21.1], [-1.75, 2.42, 22.94], [-3.61, 3.47, 22.98], [-3.56, 1.07, 22.66], [-3.52, 9.91, 24.21], [-1.89, 1.1, 24.61], [-1.66, 3.7, 24.61], [-10.69, 5.03, 6.95], [-1.78, 6.25, 6.69], [-1.78, 8.86, 6.69], [-1.78, 7.55, 8.35], [-10.69, 8.8, 8.52], [-3.56, 6.3, 8.52], [-3.56, 5.04, 10.37], [-1.78, 6.3, 10.3], [-1.78, 8.82, 10.3], [-1.78, 7.56, 12.08], [-3.56, 8.82, 12.08], [0.0, 6.3, 12.08], [-3.56, 5.04, 13.86], [-1.78, 6.3, 13.86], [-1.78, 8.82, 13.86], [-1.78, 7.56, 15.65], [-3.56, 8.82, 15.65], [-3.56, 6.3, 15.65], [-3.56, 5.04, 17.43], [-1.78, 6.3, 17.43], [-1.78, 8.82, 17.43], [-1.78, 7.56, 19.21], [-3.56, 8.82, 19.21], [-3.56, 6.3, 19.21], [-3.55, 5.12, 20.93], [-1.8, 6.54, 21.04], [-1.75, 9.07, 20.91], [-1.78, 7.32, 23.09], [-3.55, 8.55, 22.68], [-3.51, 5.99, 22.89], [-3.59, 4.75, 24.52], [-1.79, 6.11, 24.75], [-1.93, 8.69, 24.69], [-7.12, 10.07, 6.95], [-8.91, 1.21, 6.69], [-8.91, 3.82, 6.69], [-8.9, 2.52, 8.35], [-7.12, 3.76, 8.52], [-10.69, 1.26, 8.52], [-0.0, 0.0, 10.37], [-8.91, 1.26, 10.3], [-8.91, 3.78, 10.3], [-8.91, 2.52, 12.08], [0.0, 3.78, 12.08], [-7.12, 1.26, 12.08], [0.0, 0.0, 13.86], [-8.91, 1.26, 13.86], [-8.91, 3.78, 13.86], [-8.91, 2.52, 15.65], [0.0, 3.78, 15.65], [0.0, 1.26, 15.65], [0.0, 0.0, 17.43], [-8.91, 1.26, 17.43], [-8.91, 3.78, 17.43], [-8.91, 2.52, 19.21], [0.0, 3.78, 19.21], [0.0, 1.26, 19.21], [-10.68, 0.07, 20.92], [-8.9, 1.53, 21.08], [-8.92, 4.08, 20.82], [-9.0, 2.29, 23.19], [-10.6, 3.55, 22.82], [-0.06, 0.98, 22.8], [-0.08, 9.9, 24.51], [-9.51, 1.35, 24.89], [-8.82, 3.79, 24.72], [-7.12, 5.03, 6.95], [-8.91, 6.25, 6.69], [-8.91, 8.86, 6.69], [-8.9, 7.55, 8.35], [-7.12, 8.8, 8.52], [-10.69, 6.3, 8.52], [-0.0, 5.04, 10.37], [-8.91, 6.3, 10.3], [-8.91, 8.82, 10.3], [-8.91, 7.56, 12.08], [0.0, 8.82, 12.08], [-7.12, 6.3, 12.08], [0.0, 5.04, 13.86], [-8.91, 6.3, 13.86], [-8.91, 8.82, 13.86], [-8.91, 7.56, 15.65], [0.0, 8.82, 15.65], [0.0, 6.3, 15.65], [0.0, 5.04, 17.43], [-8.91, 6.3, 17.43], [-8.91, 8.82, 17.43], [-8.91, 7.56, 19.21], [0.0, 8.82, 19.21], [0.0, 6.3, 19.21], [-10.68, 5.08, 20.95], [-8.96, 6.57, 21.05], [-8.9, 9.06, 21.11], [-8.87, 7.55, 22.94], [-0.04, 8.53, 22.94], [-0.03, 6.06, 22.85], [-10.63, 4.9, 24.46], [-8.8, 6.28, 24.57], [-8.82, 8.97, 24.61], [-5.57, 7.23, 43.68], [-8.78, 8.24, 43.68], [-8.77, 8.24, 40.42], [-5.57, 7.24, 40.43], [-5.58, 7.23, 37.13], [-8.78, 8.24, 37.13], [-8.78, 8.24, 33.85], [-5.58, 7.23, 33.85], [-5.58, 7.19, 30.73], [-8.76, 8.15, 30.6], [-8.52, 7.68, 27.14], [-5.53, 6.99, 27.73], [-1.3, 9.24, 43.68], [-4.51, 0.18, 43.68], [-4.5, 0.18, 40.42], [-1.3, 9.25, 40.43], [-1.3, 9.24, 37.13], [-4.51, 0.18, 37.13], [-4.51, 0.18, 33.85], [-1.3, 9.24, 33.85], [-1.16, 9.28, 30.58], [-4.44, 0.24, 30.58], [-4.27, 9.97, 27.49], [-0.45, 9.44, 27.27], [-3.44, 3.2, 43.68], [-6.64, 4.21, 43.68], [-6.63, 4.21, 40.42], [-3.44, 3.2, 40.43], [-3.44, 3.2, 37.13], [-6.65, 4.21, 37.13], [-6.65, 4.21, 33.85], [-3.44, 3.2, 33.85], [-3.44, 3.35, 30.5], [-6.72, 4.09, 30.58], [-6.69, 3.75, 27.38], [-3.53, 3.91, 27.12], [-9.85, 5.21, 43.68], [-2.37, 6.22, 43.68], [-2.36, 6.22, 40.42], [-9.85, 5.22, 40.43], [-9.85, 5.21, 37.13], [-2.37, 6.22, 37.13], [-2.37, 6.22, 33.85], [-9.85, 5.21, 33.85], [-9.91, 5.2, 30.53], [-2.33, 6.33, 30.61], [-2.34, 6.9, 27.28], [-10.34, 5.18, 27.18], [-7.71, 1.18, 43.68], [-0.23, 2.19, 43.68], [-0.22, 2.19, 40.42], [-7.71, 1.19, 40.43], [-7.71, 1.18, 37.13], [-0.23, 2.19, 37.13], [-0.23, 2.19, 33.85], [-7.71, 1.18, 33.85], [-7.78, 1.06, 30.48], [-0.28, 2.22, 30.48], [-0.69, 2.36, 26.96], [-7.24, 0.52, 27.06]], "largest_force_eV_per_A": 0.023}, "run_times": ["structure search with the learned potential PET-MAD and D3 (258 atoms): 702 s on 16 vCPUs (Intel Xeon).", "r²SCAN+rVV10 potentials and edges of a bulk crystal in our DFT code, 2 runs (2 to 3 atoms): 4 to 7 s each on 16 vCPUs (AMD EPYC, Intel Xeon).", "HSE06 band edges of a bulk crystal in our DFT code, 2 runs (2 to 3 atoms): 5 to 8 s each on 16 vCPUs (AMD EPYC, Intel Xeon).", "r²SCAN+rVV10 relaxation of a slab in our DFT code, 3 runs (60 to 258 atoms): 37 to 618 s each on 16 vCPUs (AMD EPYC, Intel Xeon).", "r²SCAN+rVV10 single point of a slab in our DFT code, 3 runs (60 to 258 atoms): 50 to 432 s each on 16 vCPUs (Intel Xeon)."]}